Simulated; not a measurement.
{"series": "Ordered monolayers: R = dodecyl; bare wurtzite ZnO(10-10); 3.98 molecules per nm²", "what_changes": "the head", "about": "These values are gathered from the members' own records, and the series may have further members that aren't given here. A pair of members is compared in the methods that have both. The methods disagree on it if two put it in opposite orders, each by more than any stated margin, and it's otherwise too close to tell if one is within that margin. Signs are counted likewise. A percentage is null where the mean size is within the margin. Agreement between methods doesn't show that they're right.", "quantities": [{"quantity": "the energy of the equation, per molecule, in eV", "methods_and_checks": ["Plane-wave PAW DFT in VASP 6.6.1, at 0 K with no vibrations. rev-vdW-DF2 relaxed the structures, and r²SCAN+rVV10, optB88-vdW and BEEF-vdW are single points on those. These calculations missed our marks against measured monolayers, as their changes of work function are off by 69 to 87%, mostly too negative, and their energies are unchecked. A second, harder search of 55 random layers found a packing over 0.1 eV lower for 3 of them, by up to 0.3 eV (16%). It moved their changes of work function, which depend strongly on the packing, by about 0.14 eV (12%) on average, and by up to 1.6 eV."], "members": [{"member": "R–COOH → RCOO* + H*", "rev-vdW-DF2": -2.97, "r²SCAN+rVV10": -3.15, "optB88-vdW": -3.49, "BEEF-vdW": -2.67}, {"member": "R–NH₂ → RNH₂*", "rev-vdW-DF2": -2.25, "r²SCAN+rVV10": -2.37, "optB88-vdW": -2.72, "BEEF-vdW": -1.78}, {"member": "R–OH → RO* + H*", "note": "Protons moved as it relaxed. In each cell the molecules have given 1 to the face, where by the equation they give 2. The values are of the relaxed structure.", "rev-vdW-DF2": -2.31, "r²SCAN+rVV10": -2.45, "optB88-vdW": -2.79, "BEEF-vdW": -1.89}, {"member": "R–PO(OH)₂ → RPO₃H* + H*", "note": "A proton has passed between the cell's heads, which hold 0 and 2 acidic H, so the equation gives only their average form.", "rev-vdW-DF2": -3.79, "r²SCAN+rVV10": -4.03, "optB88-vdW": -4.34, "BEEF-vdW": -3.27}, {"member": "R–SH → RS* + H*", "rev-vdW-DF2": -2.74, "r²SCAN+rVV10": -2.91, "optB88-vdW": -3.21, "BEEF-vdW": -2.35}], "agreement": {"margin": 0.1, "all methods": {"on_each_member's_sign": {"agree": 5, "disagree": 0}, "on_each_pair's_order": {"agree": 9, "disagree": 0, "too_close_to_tell": 1}}, "r²SCAN+rVV10 against rev-vdW-DF2": {"on_each_member's_sign": {"agree": 5, "disagree": 0}, "on_each_pair's_order": {"agree": 9, "disagree": 0, "too_close_to_tell": 1}, "mean_difference": -0.17, "mean_absolute_difference_as_percent_of_the_mean_size": 6.0, "mean_absolute_difference_in_changes_between_members_as_percent_of_their_mean_size": 7.5}, "optB88-vdW against rev-vdW-DF2": {"on_each_member's_sign": {"agree": 5, "disagree": 0}, "on_each_pair's_order": {"agree": 9, "disagree": 0, "too_close_to_tell": 1}, "mean_difference": -0.498, "mean_absolute_difference_as_percent_of_the_mean_size": 17.7, "mean_absolute_difference_in_changes_between_members_as_percent_of_their_mean_size": 5.6}, "BEEF-vdW against rev-vdW-DF2": {"on_each_member's_sign": {"agree": 5, "disagree": 0}, "on_each_pair's_order": {"agree": 9, "disagree": 0, "too_close_to_tell": 1}, "mean_difference": 0.42, "mean_absolute_difference_as_percent_of_the_mean_size": 14.9, "mean_absolute_difference_in_changes_between_members_as_percent_of_their_mean_size": 13.9}}}, {"quantity": "the change of work function, in eV", "methods_and_checks": ["Plane-wave PAW DFT in VASP 6.6.1, at 0 K with no vibrations. rev-vdW-DF2 relaxed the structures, and r²SCAN+rVV10, optB88-vdW and BEEF-vdW are single points on those. These calculations missed our marks against measured monolayers, as their changes of work function are off by 69 to 87%, mostly too negative, and their energies are unchecked. A second, harder search of 55 random layers found a packing over 0.1 eV lower for 3 of them, by up to 0.3 eV (16%). It moved their changes of work function, which depend strongly on the packing, by about 0.14 eV (12%) on average, and by up to 1.6 eV."], "members": [{"member": "R–COOH → RCOO* + H*", "rev-vdW-DF2": -0.65, "r²SCAN+rVV10": -0.58, "optB88-vdW": -0.64, "BEEF-vdW": -0.51}, {"member": "R–NH₂ → RNH₂*", "rev-vdW-DF2": -2.46, "r²SCAN+rVV10": -2.44, "optB88-vdW": -2.46, "BEEF-vdW": -2.42}, {"member": "R–OH → RO* + H*", "note": "Protons moved as it relaxed. In each cell the molecules have given 1 to the face, where by the equation they give 2. The values are of the relaxed structure.", "rev-vdW-DF2": -0.99, "r²SCAN+rVV10": -0.95, "optB88-vdW": -0.99, "BEEF-vdW": -0.92}, {"member": "R–PO(OH)₂ → RPO₃H* + H*", "note": "A proton has passed between the cell's heads, which hold 0 and 2 acidic H, so the equation gives only their average form.", "rev-vdW-DF2": -0.11, "r²SCAN+rVV10": 0.0, "optB88-vdW": -0.1, "BEEF-vdW": 0.03}, {"member": "R–SH → RS* + H*", "rev-vdW-DF2": -0.73, "r²SCAN+rVV10": -0.64, "optB88-vdW": -0.72, "BEEF-vdW": -0.61}], "agreement": {"margin": 0.3, "all methods": {"on_each_member's_sign": {"agree": 4, "disagree": 0, "too_close_to_tell": 1}, "on_each_pair's_order": {"agree": 8, "disagree": 0, "too_close_to_tell": 2}}, "r²SCAN+rVV10 against rev-vdW-DF2": {"on_each_member's_sign": {"agree": 4, "disagree": 0, "too_close_to_tell": 1}, "on_each_pair's_order": {"agree": 8, "disagree": 0, "too_close_to_tell": 2}, "mean_difference": 0.066, "mean_absolute_difference_as_percent_of_the_mean_size": 6.7, "mean_absolute_difference_in_changes_between_members_as_percent_of_their_mean_size": 4.6}, "optB88-vdW against rev-vdW-DF2": {"on_each_member's_sign": {"agree": 4, "disagree": 0, "too_close_to_tell": 1}, "on_each_pair's_order": {"agree": 8, "disagree": 0, "too_close_to_tell": 2}, "mean_difference": 0.006, "mean_absolute_difference_as_percent_of_the_mean_size": 0.6, "mean_absolute_difference_in_changes_between_members_as_percent_of_their_mean_size": 0.6}, "BEEF-vdW against rev-vdW-DF2": {"on_each_member's_sign": {"agree": 4, "disagree": 0, "too_close_to_tell": 1}, "on_each_pair's_order": {"agree": 8, "disagree": 0, "too_close_to_tell": 2}, "mean_difference": 0.102, "mean_absolute_difference_as_percent_of_the_mean_size": 10.3, "mean_absolute_difference_in_changes_between_members_as_percent_of_their_mean_size": 5.4}}}]}